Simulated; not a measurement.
{"formula": "Sr3ThTe7", "space_group": "Imm2", "property": "orbital make-up of the electronic states", "method": {"name": "r²SCAN+rVV10, with Löwdin's projections of the states", "program": "our DFT code", "known_error": "In our tests on 61 crystals, our DFT code and VASP agreed within 0.05 eV on a centre and 1 point on a share nine times in ten, but another choice of orbitals often changes a share by 10 to 60% of itself, and typically moves a centre by 0.1 eV, or by 0.3 for an early metal's d and 0.7 for a metal's p."}, "notes": ["Our DFT code projects the states on free atoms' orbitals, made orthogonal by Löwdin's method, and our own script averages over energy, so counts and shares are approximate.", "A shell's centre is the mean energy of the middle 80% of its filled states, over all its element's atoms, and its marks are the means around their 10% and 90% points. Its count includes its share of the bonds, so a formally empty shell has one too.", "Energies are from the Fermi level, and states are counted down to −12 eV, or −17 for Th 6d, Te 5s and Te 5p. A shell may have gaps between its marks, so its centre is a mean and needn't be a level. Weight in a distant band can pull a mark far out, and the centre too.", "Densities of states are of both spins, and are converged to about 5%, except beside narrow peaks and in dips. Those at the Fermi level are averaged over about 0.1 eV, so beside a steep edge they take in its tail.", "The rest of the states lies in shells that aren't named, such as most elements' outer s, or in no orbital, as between the atoms. Most metals' empty p shells aren't projected on, so their neighbours' counts and shares take in part of that weight.", "The empty d shell of Sr is projected on for the shares, and not for the counts.", "The d shells of Sr and Th are wide enough to take in part of the neighbours' states, so their weight in the filled states and at the Fermi level can be too high.", "The f shell of Th is empty in the free atom, so its count is mixed in from other states, and its weight in the filled states and at the Fermi level depends much on the projection.", "These states are calculated without spin–orbit coupling, which would split Te 5p, Th 5f and Th 6d."], "values": {"filled_shells": {"Th 6d": {"electrons_per_atom": 2.5, "centre_eV": null, "lower_mark_eV": null, "upper_mark_eV": -1.1}, "Th 5f": {"electrons_per_atom": 0.6, "centre_eV": -1.18, "lower_mark_eV": -4.0, "upper_mark_eV": -0.3}, "Te 5s": {"electrons_per_atom": 1.8, "centre_eV": -10.36, "lower_mark_eV": -12.0, "upper_mark_eV": -8.5}, "Te 5p": {"electrons_per_atom": 4.7, "centre_eV": -1.94, "lower_mark_eV": -3.8, "upper_mark_eV": -0.5}}, "states_at_the_fermi_level_per_eV_per_atom": 0.27, "mean_states_per_eV_per_atom_in_ranges_from_the_fermi_level": {"−1.5 to 0 eV": 0.93, "−0.3 to 0 eV": 0.54, "0 to 0.3 eV": 0.1, "0 to 1.5 eV": 0.098}, "shares_at_the_fermi_level_percent": {"Te 5p": 84, "Sr 4d": 8, "Th 5f": 3, "Th 6d": 2, "Te 5s": 1, "the rest": 2}, "states_at_the_fermi_level_per_eV_per_atom_of_its_element": {"Sr 4d": 0.08, "Th 6d": 0.058, "Th 5f": 0.078, "Te 5s": 0.005, "Te 5p": 0.36}}, "structure": {"cell": {"a": 6.108, "b": 12.793, "c": 9.945}, "sites": [["Sr", "2a", 0, 0, 0], ["Sr", "4d", 0, 0.2661, 0.2873], ["Th", "2b", 0, 0.5, 0.9072], ["Te", "2a", 0, 0, 0.3333], ["Te", "4c", 0.2563, 0, 0.6993], ["Te", "4d", 0, 0.2576, 0.9467], ["Te", "4d", 0, 0.393, 0.6042]], "relaxed_in": "r²SCAN+rVV10", "starting_structure": "a guess, made by putting other elements into a structure that a learned potential had relaxed, and scaling its cell"}, "ground_state": {"method": "r²SCAN+rVV10", "program": "our DFT code", "energy_above_hull_meV_per_atom": 77, "magnetic_order": "none"}, "notes_on_the_results": {"notes": ["Part of Th 6d lies far down, among the s bands, which pull its lower mark down to −10.0 eV, and can pull its centre too, which comes out at −3.11 eV, so neither is given as a value.", "Within 1.5 eV of the Fermi level the density of states, per eV and atom and averaged over about 0.1 eV, is highest (1.18) at −0.45 eV. Within 1.5 eV of the Fermi level it is lowest (0.033) at +0.95 eV."]}, "run_times": {"this_property": ["Our DFT code, r²SCAN+rVV10 single point with density of states, 2 runs (11 atoms, 7×7×7 k-mesh, 13×13×13 k-mesh for the density of states): 5.2 to 5.4 min each on 16 vCPUs (Intel Xeon).", "Of these, the runs added for the analysis of the shells (methods run: r²SCAN+rVV10) used 83 vCPU-minutes.", "Of these, the runs added for the analysis of the Fermi level (methods run: r²SCAN+rVV10) used 87 vCPU-minutes.", "A calculation may also rest on runs that weren't added for it."]}}